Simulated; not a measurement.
{"series": "Adsorption of HBr on NHx-ended nitrides", "what_changes": "the nitride", "about": "These values are gathered from the members' own records, and the series may have further members that aren't given here. A pair of members is compared in the methods that have both. The methods disagree on it if two put it in opposite orders, each by more than any stated margin, and it's otherwise too close to tell if one is within that margin. Signs are counted likewise. A percentage is null where the mean size is within the margin. Agreement between methods doesn't show that they're right.", "quantities": [{"quantity": "adsorption energy, in eV", "methods_and_checks": ["Plane-wave PAW DFT, with one adsorbate in a periodic slab's cell. A learned potential proposed the poses, r²SCAN+rVV10 relaxed the best, and the other functionals took its lowest structure, which they relaxed again on metals and left as it was elsewhere, so another form may be lower in them. Each value is for the lowest structure found in which the adsorbate stays whole, counted from the clean slab and the free adsorbate, and is negative for binding. A member that reacted in every start, or in effect in its lowest structure, is missing. Reactions weren't searched for and no barrier was calculated, so a member with no remark on a lower product may be only metastable too. Members can also differ in their cell, as each one's coverage shows, and unlike surfaces in their slab's thickness and in how fully they're ended."], "members": [{"member": "AlN(0001), with NH₂ on three in four of the top Al atoms and NH₃ on the rest", "note": "1.0 per nm²; no bond to the surface; the search also met a lower product of a reaction, at -1.38 eV in r²SCAN+rVV10; its class is unchecked against measurements", "r²SCAN+rVV10": -0.22, "rev-vdW-DF2": -0.19, "RPBE-D3": -0.22, "HSE06-D3": -0.24, "ωB97M-V": -0.21}, {"member": "β-Si₃N₄(0001) with 6.0 NH₂ and 6.0 NH per nm²", "note": "0.7 per nm²; no bond to the surface; the search also met a lower product of a reaction, at -1.22 eV in r²SCAN+rVV10; its class is unchecked against measurements", "r²SCAN+rVV10": -0.19, "rev-vdW-DF2": -0.17, "RPBE-D3": -0.2, "HSE06-D3": -0.23, "ωB97M-V": -0.2}, {"member": "TiN(111), with a full layer of NH in the places of the next N", "note": "1.1 per nm²; no bond to the surface; the search also met a lower product of a reaction, at -1.00 eV in r²SCAN+rVV10; its class is unchecked against measurements; its own record has a doubt. ", "r²SCAN+rVV10": -0.2, "rev-vdW-DF2": -0.18, "vdW-DF2": -0.2}, {"member": "GaN(0001), with NH₂ on three in four of the top Ga atoms and NH₃ on the rest", "note": "1.0 per nm²; no bond to the surface; the search also met a lower product of a reaction, at -1.34 eV in r²SCAN+rVV10; its class is unchecked against measurements", "r²SCAN+rVV10": -0.22, "rev-vdW-DF2": -0.18, "RPBE-D3": -0.21, "HSE06-D3": -0.23, "ωB97M-V": -0.21}, {"member": "θ-TaN(0001), with a full layer of NH in the places of the next N", "note": "1.1 per nm²; hydrogen-bonded; the search also met a lower product of a reaction, at -0.80 eV in r²SCAN+rVV10; its class is unchecked against measurements", "r²SCAN+rVV10": -0.41, "rev-vdW-DF2": -0.35, "vdW-DF2": -0.27}], "agreement": {"margin": 0.05, "all methods": {"on_each_member's_sign": {"agree": 5, "disagree": 0}, "on_each_pair's_order": {"agree": 4, "disagree": 0, "too_close_to_tell": 6}}, "rev-vdW-DF2 against r²SCAN+rVV10": {"on_each_member's_sign": {"agree": 5, "disagree": 0}, "on_each_pair's_order": {"agree": 4, "disagree": 0, "too_close_to_tell": 6}, "mean_difference": 0.034, "mean_absolute_difference_as_percent_of_the_mean_size": 13.7, "mean_absolute_difference_in_changes_between_members_as_percent_of_their_mean_size": 21.7}, "RPBE-D3 against r²SCAN+rVV10": {"on_each_member's_sign": {"agree": 3, "disagree": 0}, "on_each_pair's_order": {"agree": 0, "disagree": 0, "too_close_to_tell": 3}, "mean_difference": 0.0, "mean_absolute_difference_as_percent_of_the_mean_size": 3.2, "mean_absolute_difference_in_changes_between_members_as_percent_of_their_mean_size": null}, "HSE06-D3 against r²SCAN+rVV10": {"on_each_member's_sign": {"agree": 3, "disagree": 0}, "on_each_pair's_order": {"agree": 0, "disagree": 0, "too_close_to_tell": 3}, "mean_difference": -0.0233, "mean_absolute_difference_as_percent_of_the_mean_size": 11.1, "mean_absolute_difference_in_changes_between_members_as_percent_of_their_mean_size": null}, "ωB97M-V against r²SCAN+rVV10": {"on_each_member's_sign": {"agree": 3, "disagree": 0}, "on_each_pair's_order": {"agree": 0, "disagree": 0, "too_close_to_tell": 3}, "mean_difference": 0.00333, "mean_absolute_difference_as_percent_of_the_mean_size": 4.8, "mean_absolute_difference_in_changes_between_members_as_percent_of_their_mean_size": null}, "vdW-DF2 against r²SCAN+rVV10": {"on_each_member's_sign": {"agree": 2, "disagree": 0}, "on_each_pair's_order": {"agree": 1, "disagree": 0}, "mean_difference": 0.07, "mean_absolute_difference_as_percent_of_the_mean_size": 23.0, "mean_absolute_difference_in_changes_between_members_as_percent_of_their_mean_size": 66.7}}}]}